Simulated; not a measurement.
{"formula": "YIr2Al10", "space_group": "Cmcm", "property": "Bader charges", "method": {"name": "r²SCAN, with Bader's analysis of the density", "program": "our DFT code", "known_error": "In our tests on over 100 crystals, our DFT code's and VASP's mean charges of an element differed by 0.01 e in the median, and by about 0.3 e at most, in perchlorates, where our DFT code's match a calculation with all the electrons."}, "notes": ["Sites are numbered by element in the order of the structure's list, and are given only where an element's atoms differ by 0.05 e or more.", "A Bader charge is not an oxidation state: in a salt it's usually smaller, and in an alloy it also counts how the atoms share the space.", "Our own script averages the atoms' charges, and gives any maximum of the density on a bond between two like atoms of a non-metal or metalloid to those atoms.", "Electrons between the atoms, as in an electride, count as an atom's unless the density has a maximum there.", "The values leave out spin–orbit coupling."], "structure": {"cell": {"a": 9.001, "b": 10.205, "c": 9.082}, "sites": [["Y", "4c", 0, 0.1278, 0.25], ["Ir", "8d", 0.25, 0.25, 0], ["Al", "8e", 0.219, 0, 0], ["Al", "8f", 0, 0.1562, 0.6034], ["Al", "8f", 0, 0.3799, 0.0548], ["Al", "8g", 0.1467, 0.6278, 0.25], ["Al", "8g", 0.2276, 0.3688, 0.25]], "relaxed_in": "r²SCAN", "starting_structure": "a guess, made by putting other elements into another crystal's structure, and relaxing or resizing it with learned potentials"}, "values": {"mean_charges_e": {"Y": 1.57, "Ir": -5.77, "Al": 1.0}, "charges_of_unlike_sites_e": {"Al1": 1.32, "Al2": 0.88, "Al3": 0.96, "Al4": 0.81, "Al5": 1.0}, "mean_basin_volumes_Å3": {"Y": 15.6, "Ir": 40.0, "Al": 11.3}}, "ground_state": {"method": "r²SCAN", "program": "our DFT code", "energy_above_hull_meV_per_atom": 4, "magnetic_order": "none"}, "run_times": {"this_property": ["Our DFT code, r²SCAN single point with Bader charges (26 atoms, 240 k-points): 47 s on 16 vCPUs (AMD EPYC)."]}}